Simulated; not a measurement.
{"series": "Single impacts of Ar at 15 eV on amorphous SiO₂, along the normal, aimed at point 1 of an evenly scattered sequence", "what_changes": "the surface's ending or coverage, and with it the atoms at the aim", "about": "These values are gathered from the members' own records, and the series may have further members that aren't given here. A pair of members is compared in the methods that have both. The methods disagree on it if two put it in opposite orders, each by more than any stated margin, and it's otherwise too close to tell if one is within that margin. Signs are counted likewise. A percentage is null where the mean size is within the margin. Agreement between methods doesn't show that they're right.", "quantities": [{"quantity": "the projectile's greatest depth beneath the top layer of Si atoms, in Å", "methods_and_checks": ["Each value is from one trajectory of a neutral atom into a slab at rest, by Born–Oppenheimer dynamics in VASP in the functional that is named. It hasn't been checked against measurements. That layer's height is the one above which the slab at rest has about one such atom per 30 Å²."], "members": [{"member": "a rearranged form of amorphous SiO₂ with F", "note": "Its highest Si, which is bonded to 3 O and 1 F, lies 1.1 Å above that layer, and its highest atom of any kind 2.3 Å. Its own record lists a doubt.", "r²SCAN": -0.38}, {"member": "amorphous SiO₂ with 1.4 free OH per nm²", "note": "Its highest Si, which is bonded to 4 O, lies 0.7 Å above that layer, and its highest atom of any kind 1.8 Å. Its own record lists a doubt.", "r²SCAN": -1.38}, {"member": "amorphous SiO₂ with 4.1 Si–CH₃ per nm²", "note": "Its highest Si, which is bonded to 1 C and 3 O, lies 0.6 Å above that layer, and its highest atom of any kind 2.8 Å. Its own record lists a doubt.", "r²SCAN": -0.83}]}, {"quantity": "the greatest kinetic energy of any of the slab's atoms, in eV", "methods_and_checks": ["Each value is from one trajectory of a neutral atom into a slab at rest, by Born–Oppenheimer dynamics in VASP in the functional that is named. It hasn't been checked against measurements."], "members": [{"member": "a rearranged form of amorphous SiO₂ with F", "note": "Its own record lists a doubt.", "r²SCAN": 8.81}, {"member": "amorphous SiO₂ with 1.4 free OH per nm²", "note": "Its own record lists a doubt.", "r²SCAN": 6.23}, {"member": "amorphous SiO₂ with 4.1 Si–CH₃ per nm²", "note": "Its own record lists a doubt.", "r²SCAN": 2.53}]}, {"quantity": "the potential energy at the step with the greatest force on the projectile, in eV", "methods_and_checks": ["Single points in VASP on structures from one r²SCAN trajectory for each member, counted from the slab at rest and the projectile far away. All the methods share those structures, and what an impact leaves is partly chance, so their agreement doesn't make a jump between members a trend. No such energy has been checked against a measurement."], "members": [{"member": "a rearranged form of amorphous SiO₂ with F", "note": "Its own record lists a doubt.", "r²SCAN": 5.43, "r²SCAN+rVV10": 5.32, "PBEsol": 5.09, "RPBE": 5.74}, {"member": "amorphous SiO₂ with 1.4 free OH per nm²", "note": "Its own record lists a doubt.", "r²SCAN": 5.69, "r²SCAN+rVV10": 5.59, "PBEsol": 5.38, "RPBE": 6.12, "HSE06": 5.7}, {"member": "amorphous SiO₂ with 4.1 Si–CH₃ per nm²", "note": "Its own record lists a doubt.", "r²SCAN": 5.44, "r²SCAN+rVV10": 5.32, "PBEsol": 5.06, "RPBE": 6.03}], "agreement": {"margin": 0.2, "all methods": {"on_each_member's_sign": {"agree": 3, "disagree": 0}, "on_each_pair's_order": {"agree": 1, "disagree": 0, "too_close_to_tell": 2}}, "r²SCAN+rVV10 against r²SCAN": {"on_each_member's_sign": {"agree": 3, "disagree": 0}, "on_each_pair's_order": {"agree": 2, "disagree": 0, "too_close_to_tell": 1}, "mean_difference": -0.11, "mean_absolute_difference_as_percent_of_the_mean_size": 2.0, "mean_absolute_difference_in_changes_between_members_as_percent_of_their_mean_size": null}, "PBEsol against r²SCAN": {"on_each_member's_sign": {"agree": 3, "disagree": 0}, "on_each_pair's_order": {"agree": 2, "disagree": 0, "too_close_to_tell": 1}, "mean_difference": -0.343, "mean_absolute_difference_as_percent_of_the_mean_size": 6.2, "mean_absolute_difference_in_changes_between_members_as_percent_of_their_mean_size": null}, "RPBE against r²SCAN": {"on_each_member's_sign": {"agree": 3, "disagree": 0}, "on_each_pair's_order": {"agree": 1, "disagree": 0, "too_close_to_tell": 2}, "mean_difference": 0.443, "mean_absolute_difference_as_percent_of_the_mean_size": 8.0, "mean_absolute_difference_in_changes_between_members_as_percent_of_their_mean_size": null}}}, {"quantity": "the lasting energy of the relaxed slab and of all that left it, in eV", "methods_and_checks": ["Single points in VASP on structures from one r²SCAN trajectory for each member, counted from the slab at rest and the projectile far away. All the methods share those structures, and what an impact leaves is partly chance, so their agreement doesn't make a jump between members a trend. No such energy has been checked against a measurement. The periodic cells are small, which can change what leaves and the damage. Such cells were tested against much larger ones with Ar, on a learned potential. Where either cell lost an atom off its top, both lost as many in about 70%. The counts of broken bonds differed by 28% of their mean. Bonds are judged by distance."], "members": [{"member": "a rearranged form of amorphous SiO₂ with F", "note": "Its own record lists a doubt.", "r²SCAN": 0.96, "r²SCAN+rVV10": 0.97, "PBEsol": 0.86, "RPBE": 0.88}, {"member": "amorphous SiO₂ with 1.4 free OH per nm²", "note": "No bond is left broken or new. Its own record lists a doubt."}, {"member": "amorphous SiO₂ with 4.1 Si–CH₃ per nm²", "note": "Its own record lists a doubt.", "r²SCAN": 0.1, "r²SCAN+rVV10": 0.03, "PBEsol": 0.25, "RPBE": 0.16}], "agreement": {"margin": 0.3, "all methods": {"on_each_member's_sign": {"agree": 1, "disagree": 0, "too_close_to_tell": 1}, "on_each_pair's_order": {"agree": 1, "disagree": 0}}, "r²SCAN+rVV10 against r²SCAN": {"on_each_member's_sign": {"agree": 1, "disagree": 0, "too_close_to_tell": 1}, "on_each_pair's_order": {"agree": 1, "disagree": 0}, "mean_difference": -0.03, "mean_absolute_difference_as_percent_of_the_mean_size": 7.5, "mean_absolute_difference_in_changes_between_members_as_percent_of_their_mean_size": 9.3}, "PBEsol against r²SCAN": {"on_each_member's_sign": {"agree": 1, "disagree": 0, "too_close_to_tell": 1}, "on_each_pair's_order": {"agree": 1, "disagree": 0}, "mean_difference": 0.025, "mean_absolute_difference_as_percent_of_the_mean_size": 23.6, "mean_absolute_difference_in_changes_between_members_as_percent_of_their_mean_size": 29.1}, "RPBE against r²SCAN": {"on_each_member's_sign": {"agree": 1, "disagree": 0, "too_close_to_tell": 1}, "on_each_pair's_order": {"agree": 1, "disagree": 0}, "mean_difference": -0.01, "mean_absolute_difference_as_percent_of_the_mean_size": 13.2, "mean_absolute_difference_in_changes_between_members_as_percent_of_their_mean_size": 16.3}}}]}